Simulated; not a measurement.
{"reaction": "TiH2F2 + H2 → TiH3F + HF", "what": "Hydrogenolysis in the gas: one H of H2 takes the place of F on Ti, and that leaves with the other.", "about": "One reaction of two uncharged molecules in the gas. The first is a precursor for atomic layer or chemical vapour deposition, a fragment of one or the product of its earlier exchanges, and the other a co-reactant, etchant, by-product or radical that it may meet. Such reactions run where doses overlap, and are only analogues of those on a surface. The reaction was listed by rule, so the same pair may react faster in another way, and its molecules may never have been made. Each is taken as a monomer, though some, such as BH3 and many of Al's, dimerise. Formulas show which atoms are joined, and no multiple bonds.", "method": {"program": "PySCF 2.15.1, in Gaussian basis sets with density fitting. Elements beyond Kr have scalar-relativistic core potentials, and lighter ones no relativity.", "search": "The learned potential OrbMol-v2 searched each molecule's shapes, conformers and spins. It sought the path from random guesses with the bonds half made, and by drawing the free molecules together, and followed each saddle down on both sides. Isomers of one complex are taken to interconvert freely.", "structures": "The lowest few forms of each molecule and the lowest path's saddles were relaxed in ωB97X-D3(BJ), in def2-TZVP with def2-SVP on C and H. So were that path's intermediates, and the reactants' complex and the deepest one where the potential binds them by over 34 kJ/mol, in one whole spin. That functional also gave the harmonic vibrations (by finite differences), the dipoles, the Mayer bond orders and the Hirshfeld charges, whose free atoms are spherical, spin-restricted Hartree–Fock ones.", "energies": "Single points on those structures in def2-TZVPD, with no counterpoise correction. ωB97M-V is the main method, and each molecule has the spin that is lowest in it. Open shells are unrestricted, and so is a singlet saddle, pair's complex or molecule with a partly filled d shell, where ωB97X-D3(BJ) finds that lower. Those states were tested for stability only in that functional, from which the others start. The d⁰ molecules of Cr, Ru and Os were tested too, unless a doubt says otherwise, but are taken as open shells only where all four functionals prefer that by 8 kJ/mol or more, since exact exchange favours it. Other singlet molecules are restricted and untested. r²SCAN has no exact exchange, and usually puts barriers too low. Spin–orbit coupling is left out, but for the levels of free O, OH and halogen atoms, which are from separate first-order PBE0 runs in our DFT code.", "CCSD(T)": "On restricted Hartree–Fock orbitals with a frozen core, in def2-TZVPP, plus MP2's change on going to def2-QZVPP. It isn't extrapolated to a complete basis. Transition metals' outer s and p shells, and the d shells of Ga to Br and In to I, are correlated in these valence bases with no counterpoise correction, which overbinds their saddles and complexes (by up to 26 kJ/mol, or 39%, in a few tests in MP2).", "thermal_terms": "Ideal gases at 1 bar, of rigid rotors with unscaled harmonic vibrations, each in one conformer. The entropy of modes under about 100 cm⁻¹ is damped by Grimme's formula. All the methods share these terms.", "rates": "Transition-state theory from the free reactants over each saddle, with Eckart's tunnelling. That is in series with their meeting, as hard spheres 5 Å across, and with the products' parting, by detailed balance with such a meeting (or for a single product, with its falling apart at kT/h). They're forward rates, in the limit of high pressure, with any complex in a steady state. An error of 10 kJ/mol changes one eightfold at 300 °C. The shared entropies' error can be tenfold too, and isn't in the spread."}, "known_errors": ["Against measurements on small molecules, ωB97M-V missed three of our five marks. Its reaction enthalpies are off by 7 kJ/mol on average (8%) in 27 cases with no transition metal, which passed, and by 20 (24%) in 14 with one, which missed. Its 16 rates of abstraction are off threefold on average, which passed. Its 12 other rates are off twentyfold, and their changes between like cases by 106%, which missed. The worst are its only two of transition metals: Ti(NMe2)4 with NH3 is ten million times too slow, for no known reason, and Fe(CO)4 with H2, which changes spin, 20,000 times too fast. Its 20 activation energies are off by 7 kJ/mol (42%), which missed. In that order CCSD(T), which lacks that Ti case, is off by 6%, 16%, elevenfold, eightfold and 21%. Four more cases have no calculated rate. Nearly all the rates are of silanes and germanes, and none is of Mo, W, Ru, Rh or Ir, nor of an exchange between centres, a silylation, an addition to an oxo or a transfer of O.", "In 47 random cases with a rate, most of them small, a separate search from other random starts gave one over ten times higher in 1 (2%), by 300,000 times, and over ten times lower in 2.", "DFT refines only the potential's lowest saddle for a stage, unless that fails. "], "molecules": {"TiH2F2": {"spin": "singlet", "reacting_bonds": ["Ti–F 1.74 Å, order 0.98"], "dipole_D": 0.52, "symmetry_number": 2}, "H2": {"spin": "singlet", "reacting_bonds": ["H–H 0.76 Å, order 1.00"], "dipole_D": 0.0, "symmetry_number": 2}, "TiH3F": {"spin": "singlet", "reacting_bonds": ["Ti–H 1.69 Å, order 0.97"], "dipole_D": 0.71, "symmetry_number": 3}, "HF": {"spin": "singlet", "reacting_bonds": ["H–F 0.93 Å, order 0.97"], "dipole_D": 1.9, "symmetry_number": 1}}, "reaction_enthalpy_at_298_K_kJ_mol": {"ωB97M-V": 218.8, "PW6B95-D3(BJ)": 223.3, "PBE0-D3(BJ)": 219.1, "r²SCAN-D4": 238.4, "CCSD(T)": 222.0, "range": "19.6 kJ/mol, 9% of their mean size", "signs": "agree"}, "of_which_zero_point_kJ_mol": 6.1, "reaction_entropy_at_298_K_J_mol_K": 17.7, "ωB97M-V_reaction_free_energy_at_1_bar_kJ_mol": {"100 °C": 212.2, "200 °C": 210.6, "300 °C": 209.1, "400 °C": 207.7}, "paths": [{"whole_spin": "singlet", "tries": 64, "path": "The lowest found. A lower one may exist.", "stages": [{"no_barrier": "On the potential the free products can fall together into the reactants' complex with no barrier. ωB97X-D3(BJ) single points at 21 places on that approach, from +0 to -231 kJ/mol over those molecules in their lowest spins, show none over 4 kJ/mol, though one between two of them wouldn't show, and that functional and basis tend to bind more than ωB97M-V does."}], "lowest_complexes_found": [{"what": "the reactants' complex", "enthalpy_over_the_free_reactants_at_298_K_kJ_mol": {"ωB97M-V": -0.1, "PW6B95-D3(BJ)": -0.6, "PBE0-D3(BJ)": 0.1, "r²SCAN-D4": 1.4, "range": "2.0 kJ/mol, of values near zero", "signs": "too near zero to tell"}, "entropy_at_298_K_J_mol_K": -65.3, "parting": ["Ti–F 1.75 Å, order 0.97", "H–H 0.76 Å, order 0.94"], "forming": ["Ti–H 2.82 Å, order 0.06", "H–F 2.68 Å, order 0.00"], "charge_on_the_first_reactants_atoms_e": -0.06}]}], "rates": {"no_saddle": "The methods enter only by the reaction's free energy, so their agreement says nothing of the rate's error.", "°C": [100, 200, 300, 400], "log10_rate_constant_cm3_per_molecule_and_s": {"ωB97M-V": [-39.0, -32.5, -28.2, -25.2], "PW6B95-D3(BJ)": [-39.6, -32.9, -28.6, -25.6], "PBE0-D3(BJ)": [-39.0, -32.5, -28.2, -25.3], "r²SCAN-D4": [-41.7, -34.6, -30.0, -26.8], "CCSD(T)": [-39.4, -32.8, -28.5, -25.5], "range": [2.7, 2.1, 1.8, 1.6]}, "ωB97M-V_log10_chance_per_collision": [-30.2, -23.7, -19.5, -16.6], "ωB97M-V_limited_at_300_°C_by": "the products' parting, so this is only a ceiling, and the need to line up can make the real rate far lower"}, "run_times": ["search over shapes, conformers and spins, with the learned potential OrbMol-v2, 4 runs (2 to 5 atoms): 12 to 27 s each on 4 vCPUs (AMD EPYC, Intel Xeon).", "ωB97X-D3(BJ) relaxations and vibrations, and single points in four functionals, in PySCF, 4 runs (2 to 5 atoms): 8 to 69 s each on 4 vCPUs (AMD EPYC).", "search for a reaction's path, with the learned potential OrbMol-v2 (7 atoms): 135 s on 16 vCPUs (Intel Xeon).", "ωB97X-D3(BJ) single points along a path, in PySCF (7 atoms): 133 s on 4 vCPUs (Intel Xeon).", "ωB97X-D3(BJ) relaxation of a complex, its vibrations, and single points in four functionals, in PySCF (7 atoms): 568 s on 4 vCPUs (Intel Xeon).", "CCSD(T) in a triple-zeta basis, and MP2 in that and a quadruple-zeta one, in PySCF, 4 runs (2 to 5 atoms): 4 to 105 s each on 4 vCPUs (AMD EPYC)."]}